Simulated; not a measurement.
{"formula": "Fr5Br4F", "space_group": "I4", "property": "Bader charges", "method": {"name": "r²SCAN+rVV10, with Bader's analysis of the density", "program": "our DFT code", "known_error": "In our tests on over 100 crystals, our DFT code's and VASP's mean charges of an element differed by 0.01 e in the median, and by about 0.3 e at most, in perchlorates, where our DFT code's match a calculation with all the electrons."}, "notes": ["A Bader charge is not an oxidation state: in a salt it's usually smaller, and in an alloy it also counts how the atoms share the space.", "Our own script averages the atoms' charges, and gives any maximum of the density on a bond between two like atoms of a non-metal or metalloid to those atoms.", "The values leave out spin–orbit coupling.", "The remaining notes are on the crystal's structure and ground state.", "Nearly all the compounds of Fr from which the hull is built are copies of like elements' compounds, so a missing competing phase is likelier than usual.", "The gap of a halide in r²SCAN+rVV10 is typically 25 to 35% too narrow, by our tests.", "With spin–orbit coupling a gap in r²SCAN+rVV10 is usually too narrow, so it needn't be nearer the real one than the gap without."], "structure": {"cell": {"a": 11.153, "c": 7.262}, "sites": [["Fr", "2a", 0, 0, 0], ["Fr", "8c", 0.0909, 0.2641, 0.4458], ["Br", "8c", 0.0845, 0.3056, 0.9431], ["F", "2a", 0, 0, 0.4046]], "relaxed_in": "r²SCAN+rVV10", "starting_structure": "a guess, made by putting other elements into another crystal's structure, with its cell estimated from like compounds, by learned potentials and a fit to DFT's volumes"}, "values": {"mean_charges_e": {"Fr": 0.85, "Br": -0.84, "F": -0.9}, "mean_basin_volumes_Å3": {"Fr": 45.1, "Br": 47.5, "F": 21.1}}, "ground_state": {"method": "r²SCAN+rVV10", "program": "our DFT code", "energy_above_hull_meV_per_atom": 77, "magnetic_order": "none"}, "notes_on_the_results": {"notes": ["The basins leave out 3% of the cell, where the density is under 0.001 electrons per bohr³."]}, "run_times": {"this_property": ["Our DFT code, r²SCAN+rVV10 single point with Bader charges (10 atoms, 96 k-points): 2.4 min on 4 vCPUs (Intel Xeon)."]}}